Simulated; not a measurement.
{"formula": "Ca8Ru3N8", "space_group": "C2/m", "property": "Bader charges", "method": {"name": "r²SCAN, with Bader's analysis of the density", "program": "our DFT code", "known_error": "In our tests on over 100 crystals, our DFT code's and VASP's mean charges of an element differed by 0.01 e in the median, and by about 0.3 e at most, in perchlorates, where our DFT code's match a calculation with all the electrons."}, "notes": ["Sites are numbered by element in the order of the structure's list, and are given only where an element's atoms differ by 0.05 e or more.", "A Bader charge is not an oxidation state: in a salt it's usually smaller, and in an alloy it also counts how the atoms share the space.", "Our own script averages the atoms' charges, and gives any maximum of the density on a bond between two like atoms of a non-metal or metalloid to those atoms.", "The remaining notes are on the crystal's structure and ground state.", "r²SCAN can choose the wrong magnetic order, or give one to a crystal that really has none."], "caution": "The crystal's structure or ground state is in some doubt; see the notes after the results.", "structure": {"cell": {"a": 17.967, "b": 4.964, "c": 7.23, "beta": 104.99}, "sites": [["Ca", "4i", 0.0998, 0, 0.4661], ["Ca", "4i", 0.1643, 0, 0.9732], ["Ca", "4i", 0.3017, 0, 0.6958], ["Ca", "4i", 0.4773, 0, 0.2556], ["Ru", "2a", 0, 0, 0], ["Ru", "4i", 0.3121, 0, 0.287], ["N", "4i", 0.0261, 0, 0.7742], ["N", "4i", 0.2144, 0, 0.3292], ["N", "4i", 0.3288, 0, 0.0494], ["N", "4i", 0.4016, 0, 0.5077]], "relaxed_in": "r²SCAN", "starting_structure": "a guess, made by putting other elements into a known structure and scaling its cell"}, "values": {"mean_charges_e": {"Ca": 1.45, "Ru": 0.28, "N": -1.55}, "charges_of_unlike_sites_e": {"Ru1": -0.04, "Ru2": 0.43, "N1": -1.53, "N2": -1.55, "N3": -1.48, "N4": -1.66}, "mean_basin_volumes_Å3": {"Ca": 13.0, "Ru": 24.1, "N": 16.9}}, "ground_state": {"method": "r²SCAN", "program": "our DFT code", "energy_above_hull_meV_per_atom": 52, "magnetic_order": "antiferromagnetic"}, "notes_on_the_results": {"notes": ["The remaining notes are on the crystal's structure and ground state.", "Calculated moments can open a gap as narrow as this crystal's in one that is really a metal, as r²SCAN's do in TaSe₂, though a real gap may also be wider.", "The ground state leaves out spin–orbit coupling, which is strong on Ru, and can change or remove the moments, and with them the order and any gap."]}, "run_times": {"this_property": ["Our DFT code, r²SCAN single point with Bader charges (38 atoms, 168 k-points, spin-polarised): 5.0 min on 16 vCPUs (AMD EPYC)."]}}